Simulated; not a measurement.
{"film": "amorphous In–Ga–Zn oxide (In:Ga:Zn = 1:4:1)", "defect": "an added H₂ molecule", "series": "H₂ molecules in amorphous In–Ga–Zn oxide (In:Ga:Zn = 1:4:1), from site to site", "method": "Plane-wave PAW DFT in our DFT code, at the one k-point (¼, ¼, ¼) and at the film's own fixed lattice. r²SCAN found the structures, with the middle of a smooth cutoff at 330 eV in the searches and then at 540 eV. HSE06, DD-PBE0 and HISS are single points at those structures, at 510 eV. DD-PBE0 has 1/ε∞ = 0.294 of exact exchange, by the film's calculated ε∞, and HISS is a double range-separated hybrid. An even number of electrons was relaxed without spin, and then tested for a lower magnetic state in r²SCAN, but in the hybrids only at saddles with a narrow gap. \"HSE06, relaxed\" is no single point, but has each structure converged again in HSE06. At each charge DFT relaxed starting structures about the site, and for a full shell that stayed there a learned potential proposed more. The lowest form at the site was taken, which needn't be the lowest in the cell. Where hops were searched, it then settled, step by step, into any lower minimum that it reaches with its electrons kept, either over less than 0.2 eV or, if that minimum is no hop away, by a way no higher than its lowest hop. Values are for the settled form unless they say otherwise. Only intact H₂ was searched, and a split pair may lie lower. Its turning is treated as a harmonic vibration, which is crude in a wide void. A hop moves an O or H by over 1.5 Å to another site, or changes what an H is bonded to. It keeps any trapped electrons at every minimum and saddle on its way, and in r²SCAN has a barrier back of at least 0.15 eV. Its barrier is r²SCAN's highest saddle over the start, with no zero-point energy or correction for images. Where it has several, those within 0.1 eV of that one were tested too, and some lower ones, as where its prefactor is large. Its rate adds the waiting time over any of them that lengthens the wait by a quarter or more in some method. An untested one may still be the slowest. A rate is along that one way, and counts no time in any minimum but the start. A hop's end may fall further. A single hop may be undone, so these aren't the activation energies of diffusion. Climbing-image nudged elastic bands (NEBs) ran towards the likeliest neighbouring minima. A saddle was sought at each hump, and any that converged was relaxed down both sides, until saddles, or NEBs with no hump, joined the two ends, or a few rounds had run. The lowest hops found are given, with each sort of end in turn. Rates are from harmonic transition-state theory with quantum modes and no thermal expansion, times Skodje and Truhlar's tunnelling factor for a parabolic barrier. A prefactor is one saddle's rate divided by exp(−barrier/kT), so it includes the zero-point energy, which the barrier leaves out. Every method's rate has r²SCAN's prefactor, in which any other mode within 15 cm⁻¹ of zero counts as 15. The modes are the whole cell's, at the lower cutoff. Structures and charges are r²SCAN's. In, Ga and Zn count as bonded to O within 2.65, 2.35 and 2.5 Å, and to H within 2.45, 2.2 and 2.25. A bond to O is broken or made if it passes that by 0.15 Å on both sides. Coordinates are in Å from the O, the vacant site, the H or the middle of two H.", "film's_making": "The film is modelled by 8 cubic, periodic and stoichiometric cells of 174 atoms, with no surface and no hydrogen of their own. A learned potential cooled each from a melt, at 10 K/ps from 1,900 to 700 K, at no pressure. r²SCAN relaxed the cells to zero pressure, though a cube keeps a shear stress of about 1 GPa, and aged them: it put a vacancy (neutral, and +2) or a proton at each O, or a hydride beside each metal atom, relaxed, undid that and relaxed again, and kept any form that was over 0.04 eV lower with no O–O or metal–metal bond. A wider search can still find lower ones. A sputtered or ALD film isn't made so, and its structure may differ.", "known_errors": "At 34 sites r²SCAN's search was repeated with twice the effort and another seed. Of their 50 lowest barriers, 37 stayed within 0.05 eV. The rest moved by a median of 24%, and three several-fold, mostly as the defect began in another form. At the full cutoff and with opposite finite differences, 12 hops' r²SCAN prefactors moved by 0.08 of a decade (root mean square; 20%), but the harmonic approximation itself wasn't tested. Converged again in cells eight times as large, in r²SCAN at the lower cutoff, 61 barriers moved by 0.10 eV (root mean square; 12% of their mean), and most where the defect rearranges the film widely. Nine more had saddles whose filled level lay over r²SCAN's conduction edge or within 0.3 eV of it, and at least four of those ionised. Even with their electrons kept at the defect, the nine fell by 25% on average (17% in HSE06 at those structures), and two by over 75%. At the same structures, 31 r²SCAN barriers differed in VASP by 0.05 eV (root mean square; 6%). Against the RPA at the same structures, 36 barriers of defects with H were on average 12% lower in r²SCAN, and 7 to 8% in HSE06 and DD-PBE0, while HISS's scattered by 12%. For 24 of bare vacancies, the root mean square difference was 5% in HSE06 and DD-PBE0, 10% in r²SCAN and 14% in HISS.", "lab_check": "We found no measured barrier or rate that is known to be this defect's, so these values are unchecked. Models of films' anneals and transistors' drift that were built on like calculations have missed their tests against measurements.", "cell": {"atoms": "In12 Ga48 Zn12 O102", "side_Å": 12.86, "film's_density_g/cm³": 5.53}, "site": "cell 5, site 155, an O that was chosen beside its cell's widest void", "charges": [{"charge": "0", "start": {"hydrogen_is": "H₂", "hydrogen": [{"nearest_O_Å": 2.265, "other_H_Å": 0.747, "Bader_charge_e": -0.02}, {"nearest_O_Å": 2.361, "other_H_Å": 0.747, "Bader_charge_e": 0.0}]}, "search": "33 relaxations at neighbouring places, 26 NEBs and 28 saddles", "hops": [{"hop": "from H₂ to one H on metal and a hydroxyl", "saddles_on_the_way": 1, "H_moves_Å": [1.39, 1.96], "film's_change": {"furthest_move": "O by 0.54 Å", "move_over_0.5_Å": "1 O", "bonds_broken": "1 In–O"}, "saddle": {"its_unstable_mode_moves_most": "H", "hydrogen": [{"nearest_O_Å": 2.29, "its_metals": "In at 1.98 Å (4 O)", "other_H_Å": 0.896, "Bader_charge_e": -0.31}, {"nearest_O_Å": 1.4, "next_O_Å": 2.36, "between_those_O_Å": 2.89, "nearest_O's_metals": "Ga at 1.82 Å (4 O), In at 2.07 Å (6 O)", "its_metals": "In at 2.13 Å (4 O)", "other_H_Å": 0.896, "Bader_charge_e": 0.32}], "atoms_within_3.5_Å_of_the_moving_H_xyz": "H 0.00 0.00 0.00; H 0.12 0.54 0.71; O -0.26 -0.97 -0.98; In -0.28 -1.03 1.84; O -1.35 1.70 -0.91; O 1.51 -1.68 0.94; Ga 1.07 -2.20 -0.80; In -0.89 0.31 -2.46; O 2.94 0.71 -0.23; Ga -2.99 0.99 -0.20; O 1.18 1.14 -2.73; Ga 2.93 -0.58 1.21; O -1.18 0.56 2.95; Ga 2.65 0.25 -2.09; O -3.24 -0.40 1.09; O 2.50 -1.60 -1.82", "imaginary_wavenumber_cm⁻¹": 777}, "end": {"hydrogen_is": "one H on metal and a hydroxyl", "hydrogen": [{"nearest_O_Å": 2.369, "its_metals": "In at 1.74 Å (4 O)", "other_H_Å": 1.453, "Bader_charge_e": -0.36}, {"nearest_O_Å": 0.991, "next_O_Å": 2.46, "between_those_O_Å": 2.99, "nearest_O's_metals": "Ga at 1.87 Å (4 O), In at 2.14 Å (6 O)", "other_H_Å": 1.453, "Bader_charge_e": 0.55}]}, "end_over_the_start_eV": {"r²SCAN": 0.15, "HSE06": 0.0, "DD-PBE0": -0.03, "HISS": -0.05}, "barrier_eV": {"r²SCAN": 0.68, "HSE06": 0.63, "DD-PBE0": 0.63, "HISS": 0.65, "HSE06, relaxed": 0.63}, "barrier's_range_across_methods": {"eV": 0.05, "percent_of_their_mean": 7}, "zero-point_change_eV": 0.02, "rates": {"100 °C": {"prefactor_THz": 2.1, "log10_of_the_rate_per_second": {"r²SCAN": 3.2, "HSE06": 3.8, "DD-PBE0": 3.8, "HISS": 3.6, "HSE06, relaxed": 3.8}, "range_in_decades": 0.6, "H's_rate_over_D's": 2.1}, "250 °C": {"prefactor_THz": 1.5, "log10_of_the_rate_per_second": {"r²SCAN": 5.7, "HSE06": 6.1, "DD-PBE0": 6.1, "HISS": 6.0, "HSE06, relaxed": 6.1}, "range_in_decades": 0.5, "H's_rate_over_D's": 2.0}, "400 °C": {"prefactor_THz": 1.2, "log10_of_the_rate_per_second": {"r²SCAN": 7.0, "HSE06": 7.3, "DD-PBE0": 7.4, "HISS": 7.2, "HSE06, relaxed": 7.4}, "range_in_decades": 0.4, "H's_rate_over_D's": 1.9}}, "notes": ["At the end, relaxing in HSE06 led to another structure, with a move of 0.8 Å, so that has no value."]}, {"hop": "from H₂ to one H on metal and a hydroxyl", "saddles_on_the_way": 1, "H_moves_Å": [2.13, 1.22], "film's_change": {"furthest_move": "O by 0.61 Å", "move_over_0.5_Å": "1 O", "bonds_broken": "1 In–O"}, "saddle": {"its_unstable_mode_moves_most": "H", "hydrogen": [{"nearest_O_Å": 1.375, "next_O_Å": 2.85, "between_those_O_Å": 3.26, "nearest_O's_metals": "Ga at 1.83 Å (4 O), In at 2.05 Å (5 O)", "its_metals": "In at 2.09 Å (4 O)", "other_H_Å": 0.895, "Bader_charge_e": 0.32}, {"nearest_O_Å": 2.263, "its_metals": "In at 1.97 Å (4 O)", "other_H_Å": 0.895, "Bader_charge_e": -0.29}], "atoms_within_3.5_Å_of_the_moving_H_xyz": "H 0.00 0.00 0.00; H 0.50 -0.14 -0.73; O -0.73 -0.01 1.17; In 0.05 -2.04 -0.48; In 0.22 1.46 2.23; Ga -2.43 -0.67 1.06; O 1.83 1.99 0.90; O -2.51 -1.21 -0.76; O -2.60 1.37 -0.46; O -0.81 0.86 -2.74; O 0.56 -2.65 1.64; Ga -2.48 0.21 -2.06; Ga -1.53 2.87 -0.29; O 0.06 3.09 -1.25; O 2.03 -2.48 -0.98; O 0.09 -2.02 -2.72", "imaginary_wavenumber_cm⁻¹": 791}, "end": {"hydrogen_is": "one H on metal and a hydroxyl", "hydrogen": [{"nearest_O_Å": 0.993, "next_O_Å": 2.69, "between_those_O_Å": 2.78, "nearest_O's_metals": "Ga at 1.89 Å (4 O), In at 2.09 Å (5 O)", "other_H_Å": 1.373, "Bader_charge_e": 0.55}, {"nearest_O_Å": 2.35, "its_metals": "In at 1.75 Å (4 O)", "other_H_Å": 1.373, "Bader_charge_e": -0.38}]}, "end_over_the_start_eV": {"r²SCAN": 0.37, "HSE06": 0.19, "DD-PBE0": 0.15, "HISS": 0.12, "HSE06, relaxed": 0.19}, "barrier_eV": {"r²SCAN": 0.83, "HSE06": 0.8, "DD-PBE0": 0.8, "HISS": 0.84, "HSE06, relaxed": 0.8}, "barrier's_range_across_methods": {"eV": 0.05, "percent_of_their_mean": 6}, "zero-point_change_eV": 0.0, "rates": {"100 °C": {"prefactor_THz": 7.7, "log10_of_the_rate_per_second": {"r²SCAN": 1.7, "HSE06": 2.1, "DD-PBE0": 2.1, "HISS": 1.5, "HSE06, relaxed": 2.1}, "range_in_decades": 0.6, "H's_rate_over_D's": 2.2}, "250 °C": {"prefactor_THz": 5.2, "log10_of_the_rate_per_second": {"r²SCAN": 4.7, "HSE06": 5.0, "DD-PBE0": 5.0, "HISS": 4.6, "HSE06, relaxed": 5.0}, "range_in_decades": 0.4, "H's_rate_over_D's": 2.0}, "400 °C": {"prefactor_THz": 4.0, "log10_of_the_rate_per_second": {"r²SCAN": 6.4, "HSE06": 6.6, "DD-PBE0": 6.6, "HISS": 6.3, "HSE06, relaxed": 6.6}, "range_in_decades": 0.3, "H's_rate_over_D's": 1.9}}}, {"hop": "H₂ moves to another place", "saddles_on_the_way": 1, "H_moves_Å": [4.38, 5.16], "film's_change": {"furthest_move": "O by 0.29 Å"}, "saddle": {"its_unstable_mode_moves_most": "H", "hydrogen": [{"nearest_O_Å": 1.898, "its_metals": "Ga at 1.96 Å (4 O), In at 1.97 Å (4 O)", "other_H_Å": 0.77, "Bader_charge_e": -0.12}, {"nearest_O_Å": 1.829, "its_metals": "In at 2.08 Å (4 O)", "other_H_Å": 0.77, "Bader_charge_e": 0.12}], "atoms_within_3.5_Å_of_the_moving_H_xyz": "H 0.00 0.00 0.00; H -0.18 -0.70 -0.28; O -0.31 1.85 0.31; Ga -1.07 1.14 -1.17; In 0.93 -0.93 1.48; O 2.37 -0.08 0.12; O -2.04 -0.50 -1.25; O -0.09 -2.44 0.27; O 0.55 1.16 -2.11; Ga 2.14 1.36 -1.10; O 1.19 0.65 2.79; Ga -1.45 2.26 1.64; O -2.66 0.90 1.82; Ga -1.92 -2.85 0.32", "imaginary_wavenumber_cm⁻¹": 341}, "end": {"hydrogen_is": "H₂", "hydrogen": [{"nearest_O_Å": 2.296, "its_metals": "In at 2.07 Å (5 O)", "other_H_Å": 0.775, "Bader_charge_e": -0.13}, {"nearest_O_Å": 1.745, "its_metals": "In at 2.20 Å (5 O), In at 2.36 Å (7 O)", "other_H_Å": 0.775, "Bader_charge_e": 0.12}]}, "end_over_the_start_eV": {"r²SCAN": 0.58, "HSE06": 0.55, "DD-PBE0": 0.54, "HISS": 0.54, "HSE06, relaxed": 0.55}, "barrier_eV": {"r²SCAN": 2.22, "HSE06": 2.23, "DD-PBE0": 2.27, "HISS": 2.37, "HSE06, relaxed": 2.23}, "barrier's_range_across_methods": {"eV": 0.16, "percent_of_their_mean": 7}, "zero-point_change_eV": 0.05, "rates": {"100 °C": {"prefactor_THz": 0.94, "log10_of_the_rate_per_second": {"r²SCAN": -18.0, "HSE06": -18.2, "DD-PBE0": -18.7, "HISS": -20.1, "HSE06, relaxed": -18.1}, "range_in_decades": 2.1, "H's_rate_over_D's": 0.9}, "250 °C": {"prefactor_THz": 1.3, "log10_of_the_rate_per_second": {"r²SCAN": -9.3, "HSE06": -9.4, "DD-PBE0": -9.7, "HISS": -10.8, "HSE06, relaxed": -9.3}, "range_in_decades": 1.5, "H's_rate_over_D's": 1.1}, "400 °C": {"prefactor_THz": 1.5, "log10_of_the_rate_per_second": {"r²SCAN": -4.4, "HSE06": -4.5, "DD-PBE0": -4.8, "HISS": -5.6, "HSE06, relaxed": -4.5}, "range_in_decades": 1.2, "H's_rate_over_D's": 1.2}}}]}], "note_on_the_runs": "A run of rough relaxations has up to four, with the time of all and the steps of the longest.", "run_times": ["rough r²SCAN relaxations of a search, in our DFT code, 9 runs (176 atoms): 340 to 2,999 s each on 4 vCPUs (AMD EPYC, Intel Xeon).", "rough r²SCAN bands, with their saddles and descents, in our DFT code, 26 runs (176 atoms): 457 to 10,812 s each on 4 vCPUs (AMD EPYC, Intel Xeon).", "r²SCAN saddle search and single point, in our DFT code, 3 runs (176 atoms): 418 to 441 s each on 8 vCPUs (AMD EPYC, Intel Xeon).", "single points in HSE06, DD-PBE0, HISS, with the search for lower states, in our DFT code, 6 runs (176 atoms): 42 to 66 s each on one H100.", "HSE06 saddle search and single point, in our DFT code, 3 runs (176 atoms): 29 to 31 s each on one H100.", "r²SCAN relaxation and single point, in our DFT code, 3 runs (176 atoms): 218 to 667 s each on 8 vCPUs (AMD EPYC, Intel Xeon).", "HSE06 relaxation and single point, in our DFT code, 3 runs (176 atoms): 24 to 28 s each on one H100.", "the whole cell's rough r²SCAN force constants, by finite differences, in our DFT code, 4 runs (176 atoms): 197 to 213 s each on one H100."]}